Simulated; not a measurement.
{"formula": "FrRb4I5", "space_group": "R-3m", "property": "Bader charges", "method": {"name": "r²SCAN+rVV10, with Bader's analysis of the density", "program": "our DFT code", "known_error": "In our tests on over 100 crystals, our DFT code's and VASP's mean charges of an element differed by 0.01 e in the median, and by about 0.3 e at most, in perchlorates, where our DFT code's match a calculation with all the electrons."}, "notes": ["A Bader charge is not an oxidation state: in a salt it's usually smaller, and in an alloy it also counts how the atoms share the space.", "Our own script averages the atoms' charges, and gives any maximum of the density on a bond between two like atoms of a non-metal or metalloid to those atoms.", "The values leave out spin–orbit coupling.", "The remaining notes are on the crystal's structure and ground state.", "Nearly all the compounds of Fr from which the hull is built are copies of like elements' compounds, so a missing competing phase is likelier than usual.", "The gap of a halide in r²SCAN+rVV10 is typically 25 to 35% too narrow, by our tests.", "With spin–orbit coupling a gap in r²SCAN+rVV10 is usually too narrow, so it needn't be nearer the real one than the gap without."], "structure": {"cell": {"a": 5.22, "c": 64.474}, "sites": [["Fr", "3a", 0, 0, 0], ["Rb", "6c", 0, 0, 0.1989], ["Rb", "6c", 0, 0, 0.4033], ["I", "3b", 0, 0, 0.5], ["I", "6c", 0, 0, 0.1022], ["I", "6c", 0, 0, 0.2955]], "relaxed_in": "r²SCAN+rVV10", "starting_structure": "a guess, made by putting other elements into another crystal's structure, with its cell estimated from like compounds, by learned potentials and a fit to DFT's volumes"}, "values": {"mean_charges_e": {"Fr": 0.81, "Rb": 0.82, "I": -0.82}, "mean_basin_volumes_Å3": {"Fr": 47.1, "Rb": 31.0, "I": 64.4}}, "ground_state": {"method": "r²SCAN+rVV10", "program": "our DFT code", "energy_above_hull_meV_per_atom": 13, "magnetic_order": "none"}, "notes_on_the_results": {"notes": ["The basins leave out 3% of the cell, where the density is under 0.001 electrons per bohr³."]}, "run_times": {"this_property": ["Our DFT code, r²SCAN+rVV10 single point with Bader charges (10 atoms, 100 k-points): 62 s on 4 vCPUs (Intel Xeon)."]}}